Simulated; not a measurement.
{"series": "Local modes of Si_Ga–v_As(0) across hosts", "what_changes": "the host", "about": "These values are gathered from the members' own records, and the series may have further members that aren't given here. A pair of members is compared in the methods that have both. The methods disagree on it if two put it in opposite orders, each by more than any stated margin, and it's otherwise too close to tell if one is within that margin. Signs are counted likewise. A percentage is null where the mean size is within the margin. Agreement between methods doesn't show that they're right.", "quantities": [{"quantity": "the harmonic wavenumber of the highest local vibrational mode of the defect's light atoms and their neighbours, in cm⁻¹", "methods_and_checks": ["Plane-wave PAW DFT in VASP, by finite displacements, in cells of 64 to 224 sites. Each method relaxes the defect itself, on one fixed lattice. A mode counts as local only outside the host's phonon bands, so a defect with none may still vibrate faster than one whose mode lies in a gap between them. Another method's value is for the mode that is highest in r²SCAN, though it may not be that method's own highest. It's r²SCAN's value times their ratio, which may be from a smaller cell or fewer k-points. A small v is a vacancy. For modes of heavier atoms, r²SCAN passed a check against 45 measured lines in semiconductors, with none in an oxide. It found no mode for one. Its harmonic values of the rest were 2.0% off on average and 9% at worst, and its changes between defects in one host were 8% off, with the right sign in 269 of the 270 that were over 3%. HSE06 was about 2% off, and PBEsol and RPBE 3 to 4% too low."], "members": [{"member": "In₀.₅Ga₀.₅As, with In and Ga in alternate (001) planes (the real alloy is mostly random)", "note": "In r²SCAN it lies 13% above the host's phonon bands. The light atom with the largest share is Si (70%), which is nearest to As at 2.45 Å and As at 2.48 Å.", "r²SCAN": 302.0, "HSE06": 309.0, "PBEsol": 301.0, "RPBE": 308.0}, {"member": "zinc-blende GaAs", "note": "In r²SCAN it lies 12% above the host's phonon bands. The light atom with the largest share is Si (71%), which is nearest to As at 2.44 Å and As at 2.44 Å.", "r²SCAN": 320.0, "HSE06": 335.0, "PBEsol": 305.0, "RPBE": 316.0}], "agreement": {"margin": 10.0, "all methods": {"on_each_member's_sign": {"agree": 2, "disagree": 0}, "on_each_pair's_order": {"agree": 0, "disagree": 0, "too_close_to_tell": 1}}, "HSE06 against r²SCAN": {"on_each_member's_sign": {"agree": 2, "disagree": 0}, "on_each_pair's_order": {"agree": 1, "disagree": 0}, "mean_difference": 11.0, "mean_absolute_difference_as_percent_of_the_mean_size": 3.5, "mean_absolute_difference_in_changes_between_members_as_percent_of_their_mean_size": 44.4}, "PBEsol against r²SCAN": {"on_each_member's_sign": {"agree": 2, "disagree": 0}, "on_each_pair's_order": {"agree": 0, "disagree": 0, "too_close_to_tell": 1}, "mean_difference": -8.0, "mean_absolute_difference_as_percent_of_the_mean_size": 2.6, "mean_absolute_difference_in_changes_between_members_as_percent_of_their_mean_size": 77.8}, "RPBE against r²SCAN": {"on_each_member's_sign": {"agree": 2, "disagree": 0}, "on_each_pair's_order": {"agree": 0, "disagree": 0, "too_close_to_tell": 1}, "mean_difference": 1.0, "mean_absolute_difference_as_percent_of_the_mean_size": 1.6, "mean_absolute_difference_in_changes_between_members_as_percent_of_their_mean_size": 55.6}}}]}